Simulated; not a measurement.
{"property": "nucleation of a metal on a surface: a small cluster, flat against heaped", "metal": "Ag", "atoms": 2, "substrate": "bare β-Mo₂N(001)", "series": ["Ag clusters on bare β-Mo₂N(001), by the number of atoms", "Clusters of 2 atoms on bare β-Mo₂N(001), by the metal", "Clusters of 2 Ag atoms, by the substrate"], "slab": "The slab was cut from the bulk crystal, with 4 atomic layers. The lowest 2 are held at the bulk's places. Its cell has 96 atoms. In r²SCAN+rVV10 this slab is slightly lower with weak magnetic moments, which may be an artefact of the functional.", "method": "Plane-wave PAW DFT, with a dipole correction, a 3×3 k-mesh and 0.15 eV of Gaussian smearing, from which the energies are extrapolated to none. PBEsol (cutoff 510 eV) chose the structures. r²SCAN+rVV10 (510 eV) and RPBE (510 eV) relaxed those again wherever they give a value, with no wider search. All are on r²SCAN+rVV10's lattice. In the DFT code each final energy had a search for lower electronic states with collinear spins, which doesn't try every magnetic order. There is no spin–orbit, zero-point or thermal term, and no vibrations were calculated. The free atom is in each method's lowest state, which needn't be the real atom's.", "search": "The learned potentials PET-MAD-S v1.6.0 and PET-OMat-S v1.0.0 (with D3) and a third one relaxed 342 random, grown and altered starts, and any that split or came within 4.3 Å of its periodic image was dropped. PBEsol at 450 eV on a 2×2 k-mesh shifted off Γ began to relax 2 of their low structures, and went on with 2, of which 0 had the full settings. A potential also chose some of the relaxations' steps, but every structure here ends on DFT's own forces (at most 0.06 eV/Å, or 0.08 in the other relaxed methods).", "definitions": "A cluster is heaped if an atom sits on top of others, or stands over 1.2 Å above one and clearly further from the slab, so an upright one counts. Any other is called flat, and can be tilted, puckered or even three-dimensional. Either may be a saddle. One under which a bond of the slab has parted counts apart, as reacted. Reactions, alloying and defects weren't searched for. But for their difference, the energies are of the lower of flat and heaped, and a positive binding is a gain.", "known_errors": "This method missed our own marks against measurements. In r²SCAN+rVV10, dimers' binding on metals had a median error of 47% (0.09 eV; always guessing the measured median gives 34%), too strong in 6 of 14, with the right sign in 10 of 11 changes over 0.1 eV. Lone atoms' binding, nearly all on metals, had a median error of 26% (0.53 eV; always guessing the measured median gives 15%), too strong in 21 of 26, with the right sign in 48 of 62 changes over 0.1 eV. Whether the flat cluster of six is the lower gave the observed wetting in 50 of 59 pairs, and wrongly said 'wets' in 9 and 'does not wet' in 0, while guessing that metals alone are wetted gets 50. No nitride, silica or passivated face was among these. A search of twice the effort from another seed, on 25 random pairs of this sort, ended over 0.1 eV lower for 8 of 129 structures and as much higher for 1 (by at most 1.2 eV, or 11% of that one's binding against free atoms). It found 6 forms that the first hadn't, and missed 3. With a denser mesh (and a metal one layer thicker) or a wider sheet, the binding per atom of 12 clusters of four against free atoms moved by at most 0.09 eV (2%). Heaped less flat moved by at most 0.11 eV (10% of its mean size), but for one case whose new search missed the lowest heap, by 2.0 eV.", "doubts": ["Some of these results are doubtful; see the notes after them."], "no_result": "No connected cluster of this size survived its relaxation.", "forms_not_found": {"flat": "Of the flat structures that PBEsol followed, 1 fell apart.", "heaped": "Of the heaped structures that PBEsol followed, 1 became flat and 1 fell apart."}, "notes_on_the_results": {"doubts": ["The clean slab is magnetic in r²SCAN+rVV10, which may be an artefact, and the energies there include whatever of that magnetism the metal quenches."]}, "run_times": ["relaxations with a learned potential, and not DFT, 3 runs (97 to 98 atoms): 3 to 7 s each on one shared H100.", "search for a cluster's structures on the learned potential PET-MAD-S v1.6.0, 2 runs (97 to 98 atoms): 243 to 325 s each on 8 vCPUs (AMD EPYC, Intel Xeon).", "search for a cluster's structures on the learned potential PET-OMat-S v1.0.0, 2 runs (97 to 98 atoms): 162 to 413 s each on 8 vCPUs (AMD EPYC).", "PBEsol points of a first look at a cluster (first steps chosen on PET-OMat-S v1.0.0, corrected to them), in the DFT code, 2 runs (98 atoms): 81 to 100 s each on 8 vCPUs (AMD EPYC).", "PBEsol points that relax a cluster (first steps chosen on PET-OMat-S v1.0.0, corrected to them), in the DFT code, 2 runs (98 atoms): 383 to 785 s each on 8 vCPUs (AMD EPYC, AMD EPYC 9755).", "r²SCAN+rVV10 relaxation of a clean slab (96 atoms): 4,029 s on 16 vCPUs (AMD EPYC).", "PBEsol relaxation of a clean slab, 2 runs (96 atoms): 168 to 531 s each on 16 vCPUs (AMD EPYC).", "test of whether clusters break a slab's bonds, on the learned potential PET-MAD-S v1.6.0 (100 atoms): 188 s on 4 vCPUs (AMD EPYC).", "test of whether clusters break a slab's bonds, on the learned potential PET-OMat-S v1.0.0 (100 atoms): 141 s on 4 vCPUs (AMD EPYC).", "drawing of a cluster's random starts, 14 runs (97 to 102 atoms): 3 to 4 s each on 4 vCPUs (AMD EPYC, Intel Xeon).", "PBEsol points of a first look at a cluster, in the DFT code (97 atoms): 92 s on 8 vCPUs (AMD EPYC).", "PBEsol points of a first look at a cluster (first steps chosen on PET-MAD-S v1.6.0, corrected to them), in the DFT code (97 atoms): 164 s on 8 vCPUs (AMD EPYC 9755).", "PBEsol points that relax a cluster, with the search for lower states, in the DFT code (97 atoms): 295 s on 32 vCPUs (AMD EPYC).", "r²SCAN+rVV10 points that relax a cluster, with the search for lower states, in the DFT code (97 atoms): 1,453 s on 32 vCPUs (AMD EPYC 9755).", "RPBE relaxation of a clean slab, 2 runs (96 atoms): 236 to 641 s each on 16 vCPUs (AMD EPYC).", "RPBE points that relax a cluster, with the search for lower states, in the DFT code (97 atoms): 721 s on 32 vCPUs (AMD EPYC).", "PBEsol single point of a clean slab, with the search for lower states, in the DFT code (96 atoms): 425 s on 16 vCPUs (AMD EPYC).", "PBEsol states of a free atom in the DFT code (1 atoms): 12 s on 8 vCPUs (AMD EPYC).", "PBEsol relaxation of a bulk metal in the DFT code (1 atoms): 8 s on 8 vCPUs (AMD EPYC).", "r²SCAN+rVV10 single point of a clean slab, with the search for lower states, in the DFT code (96 atoms): 1,066 s on 16 vCPUs (AMD EPYC).", "r²SCAN+rVV10 states of a free atom in the DFT code (1 atoms): 31 s on 8 vCPUs (AMD EPYC).", "r²SCAN+rVV10 relaxation of a bulk metal in the DFT code (1 atoms): 9 s on 8 vCPUs (AMD EPYC).", "RPBE single point of a clean slab, with the search for lower states, in the DFT code (96 atoms): 553 s on 16 vCPUs (AMD EPYC).", "RPBE states of a free atom in the DFT code (1 atoms): 11 s on 8 vCPUs (AMD EPYC).", "RPBE relaxation of a bulk metal in the DFT code (1 atoms): 8 s on 8 vCPUs (AMD EPYC)."]}